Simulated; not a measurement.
{"material": "Fd-3m HfMo₂(110) on F-43m ZnS(110)", "family": "metals on semiconductors and insulators", "design": {"substrate": "ZnS", "film": "HfMo2", "fit": 1}, "method": "One abrupt interface between two stoichiometric slabs in vacuum, at 0 K, with the film strained to the substrate. Indices are on the axes of each space group's standard setting. Each crystal was relaxed beforehand in r²SCAN+rVV10 in VASP. The learned potential PET-MAD ranked its faces and endings, and with D3 chose the arrangement, and but for magnetic metals and some other magnets set the film's thinning and inner displacements and each slab's far face, which DFT holds as they are. r²SCAN+rVV10 in our DFT code (PAW, 480 eV, dipole correction) relaxed up to 6 Å on each side of the interface, and the same atoms of each slab alone, for up to three pairs of endings. The values are those of the pair with the highest work of separation less the cost of its two cuts, which is the potential's less what the bare slabs gain in DFT. Band edges are those of the unstrained bulk crystals in HSE06, plus any spin–orbit shift from r²SCAN in VASP, lined up by the atoms' potentials in each slab's middle, and followed to the interface along any field there.", "check_against_measurements": {"summary": "The barriers were compared with published measurements on 249 pairs, whatever face was measured and with a pair's two barriers related by its measured gap, and were 0.45 eV off for electrons and 0.53 for holes (root mean square), with the largest misses on wide gaps. Their differences between two substrates under one metal beat predicting none, though for electrons only narrowly without the gaps of over 5 eV, but those between two metals on one substrate didn't: they were 0.44 eV off against 0.38, though 70% of those measured at 0.2 eV or more had the right sign. The works were compared with those of 62 pairs, mostly from liquid drops on ceramics or glass and then raised by 28% (the median by which the solid metals' calculated surface energies exceed their liquids' measured surface tensions), and were 0.76 J/m² too high on average, most of all on nitrides, SiC and diamond, and their differences were worse than predicting none (1.04 against 0.54 J/m²). The dipole is unchecked. Where two metals' barriers were calculated to differ by 0.65 eV or more, the measured difference was typically a third of that, so a ranking of metals is the calculation's, and may not hold in real contacts. The 25 electron barriers that were calculated at 0.6 eV or less, with 1.5 eV or more for holes, were 0.5 eV too low on average. About a fifth of the library was added after this comparison: most of its magnets, ordered alloys and semimetals, every crystal of over 24 atoms, and those with Pr, Nd or a noble gas. Eleven electron barriers with those metals, seven of them Cr's, were then 0.77 eV off, or 0.43 without Cr on BN, which was 2.2 eV too low. Three more were stopped unfinished.", "properties": {"electron barrier": {"bar": "missed, with an error in a change of substrate of 0.63 eV, against a bar of 0.40 and 1.31 for predicting no change", "least_change_taken_as_resolved": "0.65 eV"}, "hole barrier": {"bar": "missed, with an error in a change of substrate of 0.80 eV, against a bar of 0.40 and 1.71 for predicting no change", "least_change_taken_as_resolved": "0.8 eV"}}, "failed": {"a barrier's change between two metals on one substrate": "an error of 0.44 eV, against a bar of 0.40 and 0.38 for predicting no change", "work of separation": "an error in a change of 1.04 J/m², against a bar of 0.45 and 0.54 for predicting no change"}}, "known_limit": "Against measurements of liquid metals on crystals with a gap, this method's works of separation did worse than predicting no change. They are those of ideal, clean faces, and can be many times the measured ones, above all on diamond, SiC and nitrides. Our DFT code often warns that a k-mesh, which is shifted off Γ, lacks the crystal's symmetry. For 107 bulk crystals with that warning, the HSE06 gaps were within 0.1 eV of VASP's. Its effect on the slabs is untested.", "warnings": ["Nothing tests how far the two crystals would react in time, or whether this interface could be grown. Other faces, endings or oxygen contents can give very different values."], "caution": "Some of these results are doubtful; see the notes after them.", "substrate": {"formula": "ZnS", "space_group": "F-43m", "lattice_lengths_A": [5.37, 5.37, 5.37], "face": "(110)", "cells_in_the_ending": 1, "outer_planes_before_relaxing": "ZnS, ZnS at 1.9 Å", "on_the_relaxed_bare_face": "each element's outermost atom lies at a depth of 0.0 Å for S and 0.6 Å for Zn", "hse06_gap_eV": 3.4, "r2scan_rvv10_gap_without_spin_orbit_coupling_eV": 2.7, "spin_orbit_coupling_included": true, "bare_ionisation_energy_eV": 6.79, "bare_electron_affinity_eV": 3.39}, "film": {"formula": "HfMo2", "space_group": "Fd-3m", "lattice_lengths_A": [7.535, 7.535, 7.535], "face": "(110)", "cells_in_the_ending": 1, "outer_planes_before_relaxing": "Hf₂Mo₂, Mo₂ at 1.3 Å, Hf₂Mo₂ at 2.7 Å", "on_the_relaxed_bare_face": "each element's outermost atom lies at a depth of 0.0 Å for Mo and 0.1 Å for Hf", "note": "The lattice lengths are the unstrained crystal's, and the bare levels the strained film's.", "bare_work_function_eV": 4.08}, "fit": "1 cell of HfMo₂(110) on 2 of ZnS(110), with [1-10] along [001], in 40.8 Å² and 70 atoms; the film is strained by +0.8% and +0.8% in the plane and −0.8% along its normal", "values": {"electron_barrier_eV": 0.78, "hole_barrier_eV": 2.63, "work_of_separation_J_per_m2": 2.67, "shortest_distance_across_A": 2.44, "interface_dipole_eV": -0.08}, "standard_errors": {"work_of_separation_J_per_m2": 0.01, "electron_barrier_eV": 0.05, "hole_barrier_eV": 0.05, "interface_dipole_eV": 0.03, "shortest_distance_across_A": 0.03}, "definitions": {"electron_barrier_eV": "The substrate's conduction edge less the Fermi level.", "hole_barrier_eV": "The Fermi level less the substrate's valence edge.", "work_of_separation_J_per_m2": "The energy to part the interface into two relaxed slabs, with the film still strained.", "shortest_distance_across_A": "The shortest distance between an atom of the substrate and one of the film.", "interface_dipole_eV": "How far joining raises the film's levels against the substrate's, from where a common vacuum level puts them.", "standard_errors": "Rough allowances for tied endings, a field in a slab, charge in r²SCAN's bands or a semimetal's gap on the k-mesh. They aren't statistical, and leave out the method's own error."}, "search": ["the learned potential PET-MAD, with D3's dispersion, relaxed 30 placings of 3 pairs of endings, and has a work of separation of 2.56 J/m² for this one", "ZnS ends, before relaxing and in one cell of its face, in ZnS, ZnS at 1.9 Å", "HfMo₂ ends, before relaxing and in one cell of its face, in Hf₂Mo₂, Mo₂ at 1.3 Å, Hf₂Mo₂ at 2.7 Å"], "other_endings": ["in the same DFT with HfMo₂ ending in Mo, Hf₂Mo₂ at 1.3 Å, Mo₂ at 2.7 Å (the cut goes through a plane of Mo₂, and leaves it partly filled, with Mo), which ranks 0.04 J/m² behind: electron barrier 0.88 eV, hole barrier 2.53 eV, dipole −0.15 eV and work of separation 2.65 J/m², with a bare work function of 4.11 eV for HfMo₂ and Mo–S nearest across (its joined cell's furthest atom, of Zn, moved 0.92 Å; less sure, for the start of a reaction or of mixing)", "in the same DFT with HfMo₂ ending in Mo₂, Hf₂Mo₂ at 1.3 Å, Mo₂ at 2.7 Å, which ranks 0.32 J/m² behind: electron barrier 0.88 eV, hole barrier 2.52 eV, dipole −0.43 eV and work of separation 2.37 J/m², with a bare work function of 3.84 eV for HfMo₂ and Mo–S nearest across (its joined cell's furthest atom, of Zn, moved 2.26 Å; less sure, for a rearranged joined cell and the start of a reaction or of mixing)", "another pair of endings ties with the first, in this ranking or in the potential's alone, so its values could have come first"], "bonding": "shortest distance across 2.44 Å (Mo–S, the film's atom first); contacts within 1.17 times their covalent radii and 0.7 Å of both atoms' shortest: Mo–S 7.4 per nm² at 2.44–2.76 Å, Hf–S 7.4 per nm² at 2.50–2.83 Å, Mo–Zn 12.3 per nm² at 2.56–2.85 Å, Hf–Zn 9.8 per nm² at 2.89–3.16 Å", "structure": {"cell_A": [[0.0, 5.37, 0.0], [-7.595, 0.0, 0.0], [0.0, 0.0, 44.8]], "symbols": "Zn S Zn S Zn S Zn S Zn S Zn S Zn S Zn S Zn S Zn S Zn S Zn S Zn S Zn S Zn S Zn S Zn S Zn S Zn S Zn S Mo Mo Hf Hf Mo Mo Mo Mo Hf Hf Mo Mo Mo Mo Hf Hf Mo Mo Mo Mo Hf Hf Mo Mo Mo Mo Hf Hf Mo Mo", "substrate_atoms": 40, "positions_from_the_learned_potential_A": [[-1.9, 3.07, 7.58], [-0.0, 4.12, 7.02], [-3.8, 5.37, 8.96], [-1.9, 1.34, 9.06], [-1.9, 2.7, 10.97], [-3.8, 4.05, 10.92], [-0.0, 5.37, 12.84], [-1.9, 1.34, 12.84], [-1.9, 2.69, 14.74], [-0.0, 4.03, 14.74], [-3.8, 0.0, 16.63], [-1.9, 1.34, 16.63], [-1.9, 2.69, 18.53], [-3.8, 4.03, 18.53], [-3.76, 0.04, 20.37], [-1.88, 1.37, 20.46], [-1.82, 2.62, 22.43], [-3.77, 3.94, 22.17], [-4.29, 4.94, 24.09], [-1.84, 1.14, 24.26], [-5.7, 3.07, 7.58], [-3.8, 4.12, 7.02], [-7.59, 5.37, 8.96], [-5.7, 1.34, 9.06], [-5.7, 2.7, 10.97], [-7.59, 4.05, 10.92], [-3.8, 5.37, 12.84], [-5.7, 1.34, 12.84], [-5.7, 2.69, 14.74], [-3.8, 4.03, 14.74], [0.0, 0.0, 16.63], [-5.7, 1.34, 16.63], [-5.7, 2.69, 18.53], [0.0, 4.03, 18.53], [-0.03, 5.35, 20.44], [-5.72, 1.3, 20.43], [-5.76, 2.74, 22.18], [-0.01, 4.1, 22.42], [-7.39, 4.76, 24.75], [-5.97, 2.07, 24.45], [-3.38, 2.16, 37.78], [-7.22, 4.85, 37.78], [-0.56, 2.17, 36.62], [-2.44, 4.86, 36.62], [-5.3, 0.82, 36.7], [-5.3, 3.51, 36.7], [-7.23, 4.85, 35.35], [-3.38, 2.17, 35.35], [-4.35, 4.86, 34.05], [-6.25, 2.17, 34.05], [-1.5, 3.51, 34.03], [-1.5, 0.82, 34.02], [-3.4, 2.17, 32.73], [-7.2, 4.85, 32.73], [-0.56, 2.17, 31.41], [-2.45, 4.85, 31.41], [-5.3, 0.83, 31.41], [-5.3, 3.51, 31.41], [-7.21, 4.85, 30.11], [-3.39, 2.17, 30.1], [-4.34, 4.85, 28.83], [-6.23, 2.17, 28.79], [-1.48, 3.51, 28.74], [-1.49, 0.84, 28.73], [-3.39, 2.18, 27.47], [-7.19, 4.85, 27.4], [-0.45, 2.15, 26.15], [-2.43, 4.92, 26.26], [-5.23, 0.72, 26.26], [-5.17, 3.52, 26.21]], "relaxed_positions_A": [[-1.9, 3.07, 7.58], [-0.0, 4.12, 7.02], [-3.8, 5.37, 8.96], [-1.9, 1.34, 9.06], [-1.9, 2.7, 10.97], [-3.8, 4.05, 10.92], [0.0, 5.37, 12.84], [-1.9, 1.34, 12.84], [-1.9, 2.69, 14.74], [0.0, 4.03, 14.74], [-3.8, 0.0, 16.63], [-1.9, 1.34, 16.63], [-1.9, 2.69, 18.53], [-3.8, 4.03, 18.53], [-3.75, 0.09, 20.35], [-1.86, 1.39, 20.51], [-1.86, 2.65, 22.54], [-3.78, 3.92, 22.06], [-4.05, 4.76, 24.09], [-2.13, 1.72, 24.76], [-5.7, 3.07, 7.58], [-3.8, 4.12, 7.02], [-7.59, 5.37, 8.96], [-5.7, 1.34, 9.06], [-5.7, 2.7, 10.97], [-7.59, 4.05, 10.92], [-3.8, 5.37, 12.84], [-5.7, 1.34, 12.84], [-5.7, 2.69, 14.74], [-3.8, 4.03, 14.74], [0.0, 0.0, 16.63], [-5.7, 1.34, 16.63], [-5.7, 2.69, 18.53], [0.0, 4.03, 18.53], [-0.04, 5.33, 20.47], [-5.72, 1.29, 20.39], [-5.77, 2.73, 22.17], [-0.02, 4.1, 22.45], [-7.04, 4.6, 24.75], [-5.89, 1.86, 24.34], [-3.04, 1.93, 37.75], [-6.89, 4.62, 37.75], [-0.23, 1.94, 36.58], [-2.11, 4.63, 36.58], [-4.97, 0.59, 36.66], [-4.97, 3.28, 36.66], [-6.89, 4.62, 35.32], [-3.04, 1.94, 35.32], [-4.02, 4.63, 34.01], [-5.92, 1.94, 34.01], [-1.17, 3.28, 33.99], [-1.17, 0.59, 33.99], [-3.07, 1.94, 32.69], [-6.87, 4.62, 32.69], [-0.22, 1.94, 31.37], [-2.12, 4.62, 31.37], [-4.97, 0.6, 31.37], [-4.97, 3.28, 31.37], [-6.87, 4.62, 30.06], [-3.08, 1.94, 30.05], [-4.0, 4.62, 28.75], [-5.88, 1.94, 28.75], [-1.16, 3.28, 28.72], [-1.17, 0.6, 28.71], [-3.09, 1.94, 27.33], [-6.82, 4.63, 27.36], [-0.11, 1.95, 26.22], [-2.1, 4.66, 26.22], [-4.98, 0.54, 26.18], [-4.91, 3.29, 26.11]], "largest_force_eV_per_A": 0.03}, "notes_on_the_results": {"warnings": ["The crystals have begun to react or mix, and the values include that. These atoms have lost at least half of their shortest bonds to their own crystal, and are bonded to the other: 1 Zn of ZnS (from S to Mo) and 1 S of ZnS (from Zn to Hf)."]}, "run_times": ["structure search with the learned potential PET-MAD and D3 (70 atoms): 131 s on 16 vCPUs (AMD EPYC).", "r²SCAN+rVV10 potentials and edges of a bulk crystal in our DFT code (2 atoms): 4 s on 16 vCPUs (AMD EPYC).", "HSE06 band edges of a bulk crystal in our DFT code (2 atoms): 9 s on 16 vCPUs (Intel Xeon).", "r²SCAN+rVV10 relaxation of a slab in our DFT code, 8 runs (30 to 70 atoms): 26 to 791 s each on 16 vCPUs (AMD EPYC, Intel Xeon).", "r²SCAN+rVV10 single point of a slab in our DFT code, 7 runs (30 to 70 atoms): 25 to 171 s each on 16 vCPUs (AMD EPYC)."]}